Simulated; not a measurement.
{"material": "Fm-3m Mg₂Si(111) on P4₂/nmc Zn₃P₂(101)", "family": "junctions of semiconductors and insulators", "design": {"substrate": "Zn3P2", "film": "Mg2Si", "fit": 1}, "method": "One abrupt interface between two stoichiometric slabs in vacuum, at 0 K, with the film strained to the substrate. Indices are on the axes of each space group's standard setting. Each crystal was relaxed beforehand in r²SCAN+rVV10 in VASP. The learned potential PET-MAD ranked its faces and endings, and with D3 chose the arrangement, and but for magnetic metals and some other magnets set the film's thinning and inner displacements and each slab's far face, which DFT holds as they are. r²SCAN+rVV10 in our DFT code (PAW, 480 eV, dipole correction) relaxed up to 6 Å on each side of the interface, and the same atoms of each slab alone, for up to three pairs of endings. The values are those of the pair with the highest work of separation less the cost of its two cuts, which is the potential's less what the bare slabs gain in DFT. Band edges are those of the unstrained bulk crystals in HSE06, plus any spin–orbit shift from r²SCAN in VASP, lined up by the atoms' potentials in each slab's middle, and followed to the interface along any field there.", "check_against_measurements": {"summary": "The valence offsets were compared with published measurements on 103 pairs, whatever face was measured, and the conduction offsets on 40, many of them derived from measured gaps. They were 0.91 and 0.93 eV off (root mean square). Half of the valence offsets were within 0.38 eV, but 19 missed by over 1 eV, and the worst by 3.9 eV. Sorted afterwards, those with a face that is said to be made neutral by a partly filled plane, or with a warning of a field, did no better than predicting no change, and those with a gap of over 6 eV were about 1.2 eV off. The work and the dipole are unchecked. About a fifth of the library was added after this comparison: most of its magnets, ordered alloys and semimetals, every crystal of over 24 atoms, and those with Pr, Nd or a noble gas.", "properties": {"valence offset": {"bar": "missed, with a mean error in a change of 0.92 eV, against a bar of 0.35 and 1.76 for predicting no change", "least_change_taken_as_resolved": "0.95 eV"}, "conduction offset": {"bar": "missed, with a mean error in a change of 0.70 eV, against a bar of 0.35 and 1.42 for predicting no change", "least_change_taken_as_resolved": "0.95 eV"}}}, "known_limit": "Our DFT code often warns that a k-mesh, which is shifted off Γ, lacks the crystal's symmetry. For 107 bulk crystals with that warning, the HSE06 gaps were within 0.1 eV of VASP's. Its effect on the slabs is untested.", "warnings": ["Only those faces of Zn₃P₂ that have small cells were tried, so it may have one of lower energy.", "Nothing tests how far the two crystals would react in time, or whether this interface could be grown. Other faces, endings or oxygen contents can give very different values."], "substrate": {"formula": "Zn3P2", "space_group": "P4_2/nmc", "lattice_lengths_A": [7.996, 7.996, 11.306], "face": "(101)", "cells_in_the_ending": 1, "outer_planes_before_relaxing": "Zn₃, Zn₄ at 0.4 Å, P₈ at 1.0 Å, Zn₅ at 1.9 Å", "on_the_relaxed_bare_face": "each element's outermost atom lies at a depth of 0.0 Å for Zn and 0.4 Å for P", "hse06_gap_eV": 1.17, "r2scan_rvv10_gap_without_spin_orbit_coupling_eV": 0.67, "spin_orbit_coupling_included": true, "bare_ionisation_energy_eV": 4.78, "bare_electron_affinity_eV": 3.61}, "film": {"formula": "Mg2Si", "space_group": "Fm-3m", "lattice_lengths_A": [6.322, 6.322, 6.322], "face": "(111)", "cells_in_the_ending": 1, "outer_planes_before_relaxing": "Mg, Si at 0.9 Å, Mg at 1.8 Å", "on_the_relaxed_bare_face": "each element's outermost atom lies at a depth of 0.0 Å for Mg and 0.6 Å for Si", "note": "The lattice lengths are the unstrained crystal's, and the bare levels the strained film's.", "hse06_gap_eV": 0.54, "r2scan_rvv10_gap_without_spin_orbit_coupling_eV": 0.4, "spin_orbit_coupling_included": false, "bare_ionisation_energy_eV": 3.75, "bare_electron_affinity_eV": 3.21}, "fit": "6 cells of Mg₂Si(111) on 1 of Zn₃P₂(101), with [1-21] along [010], in 110.7 Å² and 286 atoms; the film is strained by +3.3% and +3.3% in the plane and −1.2% along its normal", "values": {"valence_offset_eV": -0.21, "conduction_offset_eV": -0.85, "work_of_separation_J_per_m2": 1.04, "shortest_distance_across_A": 2.41, "interface_dipole_eV": -1.24, "alignment": "staggered (type II), with the lower conduction edge in Mg₂Si and the higher valence edge in Zn₃P₂"}, "standard_errors": {"work_of_separation_J_per_m2": 0.01, "valence_offset_eV": 0.08, "conduction_offset_eV": 0.08, "interface_dipole_eV": 0.19, "shortest_distance_across_A": 0.02}, "definitions": {"valence_offset_eV": "The film's valence edge less the substrate's.", "conduction_offset_eV": "The film's conduction edge less the substrate's.", "work_of_separation_J_per_m2": "The energy to part the interface into two relaxed slabs, with the film still strained.", "shortest_distance_across_A": "The shortest distance between an atom of the substrate and one of the film.", "interface_dipole_eV": "How far joining raises the film's levels against the substrate's, from where a common vacuum level puts them.", "standard_errors": "Rough allowances for tied endings, a field in a slab, charge in r²SCAN's bands or a semimetal's gap on the k-mesh. They aren't statistical, and leave out the method's own error."}, "search": ["the learned potential PET-MAD, with D3's dispersion, relaxed 32 placings of 2 pairs of endings, and has a work of separation of 1.18 J/m² for this one", "Zn₃P₂ ends, before relaxing and in one cell of its face, in Zn₃, Zn₄ at 0.4 Å, P₈ at 1.0 Å, Zn₅ at 1.9 Å", "Mg₂Si ends, before relaxing and in one cell of its face, in Mg, Si at 0.9 Å, Mg at 1.8 Å"], "other_endings": ["in the same DFT with Zn₃P₂ ending in Zn₅, P₈ at 1.0 Å, Zn₄ at 1.6 Å, Zn₃ at 1.9 Å, which ranks 0.03 J/m² behind: valence offset −0.06 eV, conduction offset −0.69 eV, dipole −0.86 eV and work of separation 1.03 J/m², with a bare ionisation energy of 4.55 eV for Zn₃P₂ and Si–Zn nearest across (its joined cell's furthest atom, of Zn, moved 1.41 Å; less sure, for a rearranged joined cell)", "another pair of endings ties with the first, in this ranking or in the potential's alone, so its values could have come first"], "bonding": "shortest distance across 2.41 Å (Si–Zn, the film's atom first); contacts within 1.17 times their covalent radii and 0.7 Å of both atoms' shortest: Si–Zn 5.4 per nm² at 2.41–2.57 Å, Mg–P 5.4 per nm² at 2.58–2.68 Å, Mg–Zn 7.2 per nm² at 2.71–3.03 Å", "structure": {"cell_A": [[7.996, 0.0, 0.0], [0.0, 13.848, 0.0], [0.0, 0.0, 64.0]], "symbols": "Zn Zn Zn Zn Zn Zn Zn P P P P P P P P Zn Zn Zn Zn Zn Zn Zn Zn Zn Zn P P P P P P P P Zn Zn Zn Zn Zn Zn Zn Zn Zn Zn Zn Zn Zn Zn P P P P P P P P Zn Zn Zn Zn Zn Zn Zn Zn Zn Zn P P P P P P P P Zn Zn Zn Zn Zn Zn Zn Zn Zn Zn Zn Zn Zn Zn P P P P P P P P Zn Zn Zn Zn Zn Zn Zn Zn Zn Zn P P P P P P P P Zn Zn Zn Zn Zn Zn Zn Zn Zn Zn Zn Zn Zn Zn P P P P P P P P Zn Zn Zn Zn Zn Zn Zn Zn Zn Zn P P P P P P P P Zn Zn Zn Zn Zn Zn Zn Mg Si Mg Mg Si Mg Mg Si Mg Mg Si Mg Mg Si Mg Mg Si Mg Mg Si Mg Mg Si Mg Mg Si Mg Mg Si Mg Mg Si Mg Mg Si Mg Mg Si Mg Mg Si Mg Mg Si Mg Mg Si Mg Mg Si Mg Mg Si Mg Mg Si Mg Mg Si Mg Mg Si Mg Mg Si Mg Mg Si Mg Mg Si Mg Mg Si Mg Mg Si Mg Mg Si Mg Mg Si Mg Mg Si Mg Mg Si Mg Mg Si Mg Mg Si Mg Mg Si Mg Mg Si Mg Mg Si Mg Mg Si Mg Mg Si Mg Mg Si Mg Mg Si Mg Mg Si Mg Mg Si Mg Mg Si Mg", "substrate_atoms": 160, "positions_from_the_learned_potential_A": [[3.99, 0.08, 7.48], [2.08, 3.5, 7.7], [5.92, 3.5, 7.71], [5.96, 10.29, 7.85], [2.04, 10.29, 7.85], [7.99, 7.03, 7.82], [3.99, 6.86, 7.9], [7.99, 9.31, 8.04], [1.93, 5.78, 8.02], [2.08, 12.67, 7.96], [5.91, 12.67, 7.95], [6.05, 5.79, 8.03], [7.99, 2.3, 7.88], [4.0, 9.17, 8.06], [4.0, 2.3, 7.91], [7.99, 12.01, 9.02], [0.01, 4.31, 9.16], [6.54, 0.8, 9.11], [1.45, 0.81, 9.11], [4.0, 11.92, 9.23], [7.99, 9.01, 10.37], [4.0, 2.48, 10.28], [5.74, 5.92, 10.39], [2.25, 5.92, 10.39], [4.0, 8.91, 10.41], [7.99, 4.65, 11.39], [3.99, 4.6, 11.31], [8.0, 11.59, 11.33], [2.04, 1.19, 11.36], [1.96, 8.09, 11.39], [6.03, 8.09, 11.39], [5.96, 1.19, 11.36], [4.0, 11.5, 11.49], [0.0, 0.03, 11.9], [4.0, 13.8, 11.93], [6.02, 10.58, 12.03], [1.97, 10.58, 12.03], [1.74, 3.37, 12.23], [6.26, 3.37, 12.23], [0.0, 6.74, 12.33], [4.0, 4.8, 13.64], [2.26, 8.16, 13.74], [5.74, 8.16, 13.74], [5.97, 0.95, 13.94], [2.02, 0.95, 13.94], [0.0, 11.6, 14.07], [4.0, 11.52, 14.13], [0.0, 0.04, 14.58], [1.97, 10.37, 14.59], [2.03, 3.44, 14.59], [5.97, 3.44, 14.59], [6.03, 10.37, 14.59], [0.0, 6.89, 14.64], [4.0, 13.81, 14.64], [4.0, 6.88, 14.65], [0.0, 2.63, 15.52], [0.0, 9.02, 15.55], [6.26, 5.6, 15.55], [1.74, 5.6, 15.55], [4.0, 2.54, 15.58], [0.0, 13.61, 16.91], [5.74, 10.55, 16.94], [2.26, 10.55, 16.94], [4.0, 7.14, 16.94], [4.0, 13.53, 16.97], [0.0, 9.27, 17.85], [4.0, 9.26, 17.86], [0.0, 2.34, 17.86], [2.03, 5.79, 17.9], [1.97, 12.71, 17.9], [6.03, 12.71, 17.9], [5.97, 5.79, 17.9], [4.0, 2.26, 17.91], [0.0, 4.63, 18.36], [4.0, 4.55, 18.42], [6.02, 1.35, 18.55], [1.97, 1.35, 18.55], [1.74, 7.99, 18.76], [6.26, 7.99, 18.76], [0.0, 11.36, 18.86], [4.0, 9.41, 20.17], [2.26, 12.78, 20.27], [5.74, 12.78, 20.27], [5.97, 5.57, 20.47], [2.02, 5.57, 20.47], [0.0, 2.37, 20.6], [4.0, 2.29, 20.66], [0.0, 4.66, 21.11], [1.97, 1.14, 21.12], [2.03, 8.06, 21.12], [5.97, 8.06, 21.12], [6.03, 1.14, 21.12], [0.0, 11.51, 21.17], [4.0, 4.58, 21.17], [4.0, 11.5, 21.17], [0.0, 7.24, 22.05], [0.0, 13.63, 22.08], [6.26, 10.22, 22.08], [1.74, 10.22, 22.08], [4.0, 7.16, 22.11], [0.0, 4.38, 23.44], [4.0, 11.75, 23.47], [5.74, 1.32, 23.47], [2.26, 1.32, 23.47], [4.0, 4.3, 23.5], [0.0, 0.04, 24.38], [4.0, 0.03, 24.39], [0.0, 6.95, 24.39], [2.03, 10.4, 24.43], [1.97, 3.48, 24.43], [6.03, 3.48, 24.43], [5.97, 10.4, 24.43], [4.0, 6.88, 24.44], [0.0, 9.25, 24.89], [4.0, 9.17, 24.95], [6.02, 5.97, 25.08], [1.97, 5.97, 25.08], [1.74, 12.61, 25.28], [6.26, 12.61, 25.28], [0.0, 2.12, 25.38], [4.0, 0.18, 26.69], [2.26, 3.55, 26.79], [5.74, 3.55, 26.79], [6.04, 10.29, 26.95], [2.11, 10.2, 27.0], [7.97, 7.02, 27.13], [4.06, 6.94, 27.09], [0.05, 9.32, 27.57], [1.97, 5.8, 27.58], [1.98, 12.61, 27.65], [5.93, 12.77, 27.66], [6.05, 5.71, 27.64], [0.1, 2.34, 27.7], [4.11, 9.23, 27.63], [3.99, 2.26, 27.73], [7.91, 11.81, 28.58], [0.13, 4.46, 28.7], [6.23, 1.18, 28.57], [1.75, 0.9, 28.6], [3.98, 11.83, 28.7], [0.11, 9.0, 29.9], [5.57, 5.89, 29.93], [2.54, 6.27, 29.78], [3.81, 2.44, 30.06], [4.25, 8.87, 29.92], [0.05, 4.72, 31.01], [3.74, 4.62, 30.94], [7.65, 11.5, 30.94], [2.1, 0.88, 30.95], [2.15, 8.36, 30.87], [6.25, 7.92, 30.85], [6.05, 1.52, 30.95], [3.97, 11.5, 31.0], [7.89, 0.02, 30.97], [4.92, 13.51, 31.78], [5.62, 10.02, 31.82], [1.79, 11.28, 31.81], [1.23, 2.85, 31.82], [5.9, 4.11, 31.87], [1.15, 6.54, 32.0], [0.13, 4.58, 56.52], [5.46, 4.58, 55.93], [6.8, 6.89, 54.95], [5.47, 4.59, 53.18], [6.8, 6.89, 52.27], [0.14, 4.59, 51.4], [6.8, 6.89, 49.57], [0.14, 4.58, 48.68], [5.47, 4.59, 47.79], [0.13, 4.59, 45.96], [5.47, 4.58, 45.08], [6.8, 6.89, 44.19], [5.46, 4.59, 42.36], [6.8, 6.89, 41.47], [0.14, 4.59, 40.58], [6.8, 6.89, 38.76], [0.13, 4.58, 37.92], [5.5, 4.56, 37.0], [0.14, 4.61, 35.2], [5.55, 4.55, 34.3], [6.6, 6.98, 33.22], [0.13, 9.2, 56.52], [5.46, 9.2, 55.93], [6.8, 11.51, 54.95], [5.47, 9.2, 53.18], [6.8, 11.51, 52.27], [0.14, 9.2, 51.4], [6.8, 11.51, 49.57], [0.14, 9.2, 48.68], [5.47, 9.2, 47.79], [0.13, 9.2, 45.96], [5.47, 9.2, 45.08], [6.8, 11.51, 44.19], [5.46, 9.2, 42.36], [6.8, 11.51, 41.47], [0.14, 9.2, 40.58], [6.8, 11.51, 38.76], [0.14, 9.2, 37.86], [5.48, 9.26, 36.98], [0.16, 9.18, 35.14], [5.48, 9.3, 34.26], [6.96, 11.65, 33.5], [4.13, 6.89, 56.52], [1.46, 6.89, 55.93], [2.8, 9.2, 54.95], [1.47, 6.89, 53.18], [2.8, 9.2, 52.27], [4.13, 6.89, 51.4], [2.8, 9.2, 49.57], [4.13, 6.89, 48.68], [1.47, 6.89, 47.79], [4.13, 6.89, 45.96], [1.47, 6.89, 45.08], [2.8, 9.2, 44.19], [1.47, 6.89, 42.36], [2.8, 9.2, 41.47], [4.13, 6.89, 40.58], [2.8, 9.2, 38.76], [4.15, 6.9, 37.85], [1.45, 6.86, 37.03], [4.17, 6.92, 35.18], [1.47, 6.85, 34.35], [2.86, 9.03, 33.28], [0.13, 13.81, 56.52], [5.46, 13.81, 55.93], [6.8, 2.28, 54.95], [5.47, 13.82, 53.18], [6.8, 2.28, 52.27], [0.14, 13.82, 51.4], [6.8, 2.28, 49.57], [0.14, 13.82, 48.68], [5.47, 13.82, 47.79], [0.13, 13.82, 45.96], [5.47, 13.82, 45.08], [6.8, 2.28, 44.19], [5.46, 13.82, 42.36], [6.8, 2.28, 41.47], [0.14, 13.82, 40.58], [6.8, 2.28, 38.76], [0.13, 13.82, 37.87], [5.43, 13.79, 37.0], [0.17, 13.83, 35.22], [5.39, 13.77, 34.29], [6.78, 2.08, 33.47], [4.13, 11.51, 56.52], [1.46, 11.5, 55.93], [2.8, 13.82, 54.95], [1.47, 11.51, 53.18], [2.8, 13.82, 52.27], [4.13, 11.51, 51.4], [2.8, 13.82, 49.57], [4.13, 11.51, 48.68], [1.47, 11.51, 47.79], [4.13, 11.51, 45.96], [1.47, 11.51, 45.08], [2.8, 13.82, 44.19], [1.47, 11.51, 42.36], [2.8, 13.82, 41.47], [4.13, 11.51, 40.58], [2.8, 13.82, 38.76], [4.13, 11.51, 37.92], [1.49, 11.49, 37.01], [4.12, 11.5, 35.21], [1.53, 11.48, 34.3], [2.63, 0.01, 33.36], [4.13, 2.27, 56.52], [1.46, 2.27, 55.93], [2.8, 4.58, 54.95], [1.47, 2.28, 53.18], [2.8, 4.59, 52.27], [4.13, 2.28, 51.4], [2.8, 4.59, 49.57], [4.13, 2.28, 48.68], [1.47, 2.28, 47.79], [4.13, 2.28, 45.96], [1.47, 2.28, 45.08], [2.8, 4.59, 44.19], [1.47, 2.28, 42.36], [2.8, 4.58, 41.47], [4.13, 2.28, 40.58], [2.8, 4.59, 38.76], [4.13, 2.28, 37.87], [1.46, 2.32, 37.0], [4.11, 2.26, 35.17], [1.45, 2.35, 34.28], [2.98, 4.65, 33.41]], "relaxed_positions_A": [[3.99, 0.08, 7.48], [2.08, 3.5, 7.7], [5.92, 3.5, 7.71], [5.96, 10.29, 7.85], [2.04, 10.29, 7.85], [7.99, 7.03, 7.82], [3.99, 6.86, 7.9], [7.99, 9.31, 8.04], [1.93, 5.78, 8.02], [2.08, 12.67, 7.96], [5.91, 12.67, 7.95], [6.05, 5.79, 8.03], [7.99, 2.3, 7.88], [4.0, 9.17, 8.06], [4.0, 2.3, 7.91], [7.99, 12.01, 9.02], [0.01, 4.31, 9.16], [6.54, 0.8, 9.11], [1.45, 0.81, 9.11], [4.0, 11.92, 9.23], [7.99, 9.01, 10.37], [4.0, 2.48, 10.28], [5.74, 5.92, 10.39], [2.25, 5.92, 10.39], [4.0, 8.91, 10.41], [7.99, 4.65, 11.39], [3.99, 4.6, 11.31], [8.0, 11.59, 11.33], [2.04, 1.19, 11.36], [1.96, 8.09, 11.39], [6.03, 8.09, 11.39], [5.96, 1.19, 11.36], [4.0, 11.5, 11.49], [0.0, 0.03, 11.9], [4.0, 13.8, 11.93], [6.02, 10.58, 12.03], [1.97, 10.58, 12.03], [1.74, 3.37, 12.23], [6.26, 3.37, 12.23], [0.0, 6.74, 12.33], [4.0, 4.8, 13.64], [2.26, 8.16, 13.74], [5.74, 8.16, 13.74], [5.97, 0.95, 13.94], [2.02, 0.95, 13.94], [0.0, 11.6, 14.07], [4.0, 11.52, 14.13], [0.0, 0.04, 14.58], [1.97, 10.37, 14.59], [2.03, 3.44, 14.59], [5.97, 3.44, 14.59], [6.03, 10.37, 14.59], [0.0, 6.89, 14.64], [4.0, 13.81, 14.64], [4.0, 6.88, 14.65], [0.0, 2.63, 15.52], [0.0, 9.02, 15.55], [6.26, 5.6, 15.55], [1.74, 5.6, 15.55], [4.0, 2.54, 15.58], [0.0, 13.61, 16.91], [5.74, 10.55, 16.94], [2.26, 10.55, 16.94], [4.0, 7.14, 16.94], [4.0, 13.53, 16.97], [0.0, 9.27, 17.85], [4.0, 9.26, 17.86], [0.0, 2.34, 17.86], [2.03, 5.79, 17.9], [1.97, 12.71, 17.9], [6.03, 12.71, 17.9], [5.97, 5.79, 17.9], [4.0, 2.26, 17.91], [0.0, 4.63, 18.36], [4.0, 4.55, 18.42], [6.02, 1.35, 18.55], [1.97, 1.35, 18.55], [1.74, 7.99, 18.76], [6.26, 7.99, 18.76], [0.0, 11.36, 18.86], [4.0, 9.41, 20.17], [2.26, 12.78, 20.27], [5.74, 12.78, 20.27], [5.97, 5.57, 20.47], [2.02, 5.57, 20.47], [0.0, 2.37, 20.6], [4.0, 2.29, 20.66], [0.0, 4.66, 21.11], [1.97, 1.14, 21.12], [2.03, 8.06, 21.12], [5.97, 8.06, 21.12], [6.03, 1.14, 21.12], [0.0, 11.51, 21.17], [4.0, 4.58, 21.17], [4.0, 11.5, 21.17], [0.0, 7.24, 22.05], [0.0, 13.63, 22.08], [6.26, 10.22, 22.08], [1.74, 10.22, 22.08], [4.0, 7.16, 22.11], [0.0, 4.38, 23.44], [4.0, 11.75, 23.47], [5.74, 1.32, 23.47], [2.26, 1.32, 23.47], [4.0, 4.3, 23.5], [0.0, 0.04, 24.38], [4.0, 0.03, 24.39], [0.0, 6.95, 24.39], [2.03, 10.4, 24.43], [1.97, 3.48, 24.43], [6.03, 3.48, 24.43], [5.97, 10.4, 24.43], [4.0, 6.88, 24.44], [0.0, 9.25, 24.89], [4.0, 9.17, 24.95], [6.02, 5.97, 25.08], [1.97, 5.97, 25.08], [1.74, 12.61, 25.28], [6.26, 12.61, 25.28], [0.0, 2.12, 25.38], [4.0, 0.18, 26.69], [2.26, 3.55, 26.79], [5.74, 3.55, 26.79], [6.04, 10.28, 26.96], [2.11, 10.18, 27.01], [7.97, 7.0, 27.15], [4.06, 6.94, 27.09], [0.06, 9.3, 27.58], [1.98, 5.8, 27.6], [1.96, 12.6, 27.66], [5.94, 12.78, 27.67], [6.04, 5.7, 27.66], [0.1, 2.33, 27.71], [4.12, 9.22, 27.65], [3.99, 2.26, 27.72], [7.9, 11.77, 28.61], [0.14, 4.44, 28.71], [6.23, 1.18, 28.59], [1.76, 0.9, 28.6], [3.98, 11.86, 28.71], [0.1, 8.95, 29.9], [5.55, 5.89, 29.94], [2.53, 6.24, 29.81], [3.81, 2.41, 30.06], [4.24, 8.87, 29.94], [0.07, 4.7, 31.03], [3.74, 4.59, 30.95], [7.63, 11.5, 30.98], [2.08, 0.87, 30.96], [2.14, 8.35, 30.87], [6.25, 7.91, 30.88], [6.03, 1.52, 30.98], [3.97, 11.52, 31.01], [7.87, 0.02, 30.93], [5.04, 13.44, 31.83], [5.61, 10.01, 31.85], [1.79, 11.36, 31.83], [1.21, 2.83, 31.84], [5.91, 4.15, 31.89], [1.13, 6.55, 32.02], [0.14, 4.59, 56.61], [5.47, 4.58, 56.01], [6.81, 6.89, 55.04], [5.47, 4.59, 53.27], [6.81, 6.9, 52.35], [0.14, 4.59, 51.48], [6.81, 6.9, 49.66], [0.15, 4.59, 48.77], [5.48, 4.59, 47.88], [0.14, 4.59, 46.05], [5.48, 4.59, 45.16], [6.81, 6.9, 44.28], [5.47, 4.59, 42.45], [6.81, 6.9, 41.56], [0.14, 4.59, 40.67], [6.81, 6.9, 38.84], [0.14, 4.59, 38.0], [5.5, 4.56, 37.06], [0.15, 4.6, 35.25], [5.56, 4.56, 34.34], [6.6, 6.99, 33.28], [0.14, 9.2, 56.61], [5.47, 9.2, 56.01], [6.81, 11.51, 55.04], [5.47, 9.2, 53.27], [6.81, 11.51, 52.35], [0.14, 9.2, 51.48], [6.81, 11.51, 49.66], [0.15, 9.2, 48.77], [5.48, 9.2, 47.88], [0.14, 9.2, 46.05], [5.48, 9.2, 45.16], [6.81, 11.51, 44.28], [5.47, 9.2, 42.45], [6.81, 11.51, 41.56], [0.14, 9.2, 40.67], [6.81, 11.51, 38.84], [0.14, 9.2, 37.93], [5.48, 9.26, 37.04], [0.16, 9.18, 35.19], [5.47, 9.31, 34.31], [6.98, 11.63, 33.54], [4.14, 6.89, 56.61], [1.47, 6.89, 56.01], [2.81, 9.2, 55.04], [1.48, 6.9, 53.27], [2.81, 9.2, 52.35], [4.14, 6.9, 51.48], [2.81, 9.2, 49.66], [4.14, 6.9, 48.77], [1.48, 6.9, 47.88], [4.14, 6.9, 46.05], [1.48, 6.9, 45.16], [2.81, 9.2, 44.28], [1.48, 6.9, 42.45], [2.81, 9.2, 41.56], [4.14, 6.9, 40.67], [2.81, 9.2, 38.84], [4.15, 6.9, 37.91], [1.45, 6.87, 37.09], [4.16, 6.93, 35.21], [1.46, 6.85, 34.39], [2.83, 9.05, 33.29], [0.14, 13.82, 56.61], [5.47, 13.82, 56.01], [6.81, 2.28, 55.04], [5.47, 13.82, 53.27], [6.81, 2.28, 52.35], [0.14, 13.82, 51.48], [6.81, 2.28, 49.66], [0.15, 13.82, 48.77], [5.48, 13.82, 47.88], [0.14, 13.82, 46.05], [5.48, 13.82, 45.16], [6.81, 2.28, 44.28], [5.47, 13.82, 42.45], [6.81, 2.28, 41.56], [0.14, 13.82, 40.67], [6.81, 2.28, 38.84], [0.14, 13.82, 37.94], [5.45, 13.79, 37.07], [0.19, 13.83, 35.26], [5.41, 13.77, 34.35], [6.78, 2.09, 33.49], [4.14, 11.51, 56.61], [1.47, 11.51, 56.01], [2.81, 13.82, 55.04], [1.48, 11.51, 53.27], [2.81, 13.82, 52.35], [4.14, 11.51, 51.48], [2.81, 13.82, 49.66], [4.14, 11.51, 48.77], [1.48, 11.51, 47.88], [4.14, 11.51, 46.05], [1.48, 11.51, 45.16], [2.81, 13.82, 44.28], [1.48, 11.51, 42.45], [2.81, 13.82, 41.56], [4.14, 11.51, 40.67], [2.81, 13.82, 38.84], [4.14, 11.51, 38.0], [1.5, 11.49, 37.07], [4.13, 11.51, 35.26], [1.55, 11.49, 34.35], [2.67, 0.04, 33.36], [4.14, 2.28, 56.61], [1.47, 2.28, 56.01], [2.81, 4.59, 55.04], [1.48, 2.28, 53.27], [2.81, 4.59, 52.35], [4.14, 2.28, 51.48], [2.81, 4.59, 49.66], [4.14, 2.28, 48.77], [1.48, 2.28, 47.88], [4.14, 2.28, 46.05], [1.48, 2.28, 45.16], [2.81, 4.59, 44.28], [1.48, 2.28, 42.45], [2.81, 4.59, 41.56], [4.14, 2.28, 40.67], [2.81, 4.59, 38.84], [4.14, 2.28, 37.93], [1.46, 2.33, 37.07], [4.12, 2.27, 35.21], [1.45, 2.35, 34.33], [2.98, 4.63, 33.42]], "largest_force_eV_per_A": 0.024}, "run_times": ["structure search with the learned potential PET-MAD and D3 (286 atoms): 779 s on 16 vCPUs (AMD EPYC).", "r²SCAN+rVV10 potentials and edges of a bulk crystal in our DFT code, 2 runs (3 to 40 atoms): 5 to 21 s each on 16 vCPUs (AMD EPYC).", "HSE06 band edges of a bulk crystal in our DFT code (40 atoms): 12 s on 60 vCPUs (AMD EPYC).", "HSE06 band edges of a bulk crystal in our DFT code (3 atoms): 7 s on 16 vCPUs (AMD EPYC).", "r²SCAN+rVV10 relaxation of a slab in our DFT code, 5 runs (126 to 286 atoms): 77 to 1,014 s each on 16 vCPUs (AMD EPYC, Intel Xeon).", "r²SCAN+rVV10 single point of a slab in our DFT code, 2 runs (286 atoms): 384 to 484 s each on 60 vCPUs (AMD EPYC).", "r²SCAN+rVV10 single point of a slab in our DFT code, 3 runs (126 to 160 atoms): 157 to 191 s each on 16 vCPUs (AMD EPYC, Intel Xeon)."]}